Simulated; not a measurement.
{"series": "Paramagnetic interstitials in α-Al₂O₃, at the charge -2", "what_changes": "what is there (a small v is a vacancy)", "about": "These values are gathered from the members' own records, and the series may have further members that aren't given here. A pair of members is compared in the methods that have both. The methods disagree on it if two put it in opposite orders, each by more than any stated margin, and it's otherwise too close to tell if one is within that margin. Signs are counted likewise. A percentage is null where the mean size is within the margin. Agreement between methods doesn't show that they're right.", "quantities": [{"quantity": "the principal hyperfine coupling of ²⁷Al, for the shell and along the axis where it's largest in HSE06, in MHz", "methods_and_checks": ["These are calculated by DFT in VASP, in HSE06, a dielectric-dependent PBE0, r²SCAN and PBEsol, all at HSE06's static structure, with no spin–orbit coupling. Even in the hybrids, a small isotropic part can be off by tens of per cent or more for that reason, as each record's tests on radicals show. Each cell has one k-point. For the same spin density a coupling goes as 1/S. Against measured couplings, HSE06's median error in size was 7% for nuclei other than transition-metal guests' own, which passed our check, and 39% for those, which missed it: d³ and d⁵ ions were too small, and the d⁷ and d⁸ ions of Co, Ni and Cu too large."], "members": [{"member": "Al_i, S = 1/2", "note": "perhaps not the lowest state", "HSE06": 533.0, "DD-PBE0": 550.0, "r²SCAN": 542.0, "PBEsol": 489.0}, {"member": "Ir_i, S = 1/2", "note": "the PAW file's error in its metal's a is large; perhaps not the lowest state", "HSE06": 45.8, "DD-PBE0": 42.9, "r²SCAN": 49.3, "PBEsol": 58.9}], "agreement": {"margin": 1.0, "all methods": {"on_each_member's_sign": {"agree": 2, "disagree": 0}, "on_each_pair's_order": {"agree": 1, "disagree": 0}}, "DD-PBE0 against HSE06": {"on_each_member's_sign": {"agree": 2, "disagree": 0}, "on_each_pair's_order": {"agree": 1, "disagree": 0}, "mean_difference": 7.05, "mean_absolute_difference_as_percent_of_the_mean_size": 3.4, "mean_absolute_difference_in_changes_between_members_as_percent_of_their_mean_size": 4.1}, "r²SCAN against HSE06": {"on_each_member's_sign": {"agree": 2, "disagree": 0}, "on_each_pair's_order": {"agree": 1, "disagree": 0}, "mean_difference": 6.25, "mean_absolute_difference_as_percent_of_the_mean_size": 2.2, "mean_absolute_difference_in_changes_between_members_as_percent_of_their_mean_size": 1.1}, "PBEsol against HSE06": {"on_each_member's_sign": {"agree": 2, "disagree": 0}, "on_each_pair's_order": {"agree": 1, "disagree": 0}, "mean_difference": -15.4, "mean_absolute_difference_as_percent_of_the_mean_size": 9.9, "mean_absolute_difference_in_changes_between_members_as_percent_of_their_mean_size": 11.7}}}, {"quantity": "the principal hyperfine coupling of ¹⁷O, for the shell and along the axis where it's largest in HSE06, in MHz", "methods_and_checks": ["These are calculated by DFT in VASP, in HSE06, a dielectric-dependent PBE0, r²SCAN and PBEsol, all at HSE06's static structure, with no spin–orbit coupling. Even in the hybrids, a small isotropic part can be off by tens of per cent or more for that reason, as each record's tests on radicals show. Each cell has one k-point. For the same spin density a coupling goes as 1/S. Against measured couplings, HSE06's median error in size was 7% for nuclei other than transition-metal guests' own, which passed our check, and 39% for those, which missed it: d³ and d⁵ ions were too small, and the d⁷ and d⁸ ions of Co, Ni and Cu too large."], "members": [{"member": "Al_i, S = 1/2", "note": "perhaps not the lowest state", "HSE06": -61.8, "DD-PBE0": -63.9, "r²SCAN": -65.2, "PBEsol": -54.4}, {"member": "Ir_i, S = 1/2", "note": "the PAW file's error in its metal's a is large; perhaps not the lowest state", "HSE06": -160.0, "DD-PBE0": -161.0, "r²SCAN": -168.0, "PBEsol": -152.0}], "agreement": {"margin": 1.0, "all methods": {"on_each_member's_sign": {"agree": 2, "disagree": 0}, "on_each_pair's_order": {"agree": 1, "disagree": 0}}, "DD-PBE0 against HSE06": {"on_each_member's_sign": {"agree": 2, "disagree": 0}, "on_each_pair's_order": {"agree": 1, "disagree": 0}, "mean_difference": -1.55, "mean_absolute_difference_as_percent_of_the_mean_size": 1.4, "mean_absolute_difference_in_changes_between_members_as_percent_of_their_mean_size": 1.1}, "r²SCAN against HSE06": {"on_each_member's_sign": {"agree": 2, "disagree": 0}, "on_each_pair's_order": {"agree": 1, "disagree": 0}, "mean_difference": -5.7, "mean_absolute_difference_as_percent_of_the_mean_size": 5.1, "mean_absolute_difference_in_changes_between_members_as_percent_of_their_mean_size": 4.7}, "PBEsol against HSE06": {"on_each_member's_sign": {"agree": 2, "disagree": 0}, "on_each_pair's_order": {"agree": 1, "disagree": 0}, "mean_difference": 7.7, "mean_absolute_difference_as_percent_of_the_mean_size": 6.9, "mean_absolute_difference_in_changes_between_members_as_percent_of_their_mean_size": 0.6}}}]}